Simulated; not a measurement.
{"series": "Pairs of Sn on a site of In with a defect on a site of O in bixbyite In2O3, at the charge +2", "what_changes": "the partner", "about": "These values are gathered from the members' own records, and the series may have further members that aren't given here. A pair of members is compared in the methods that have both. The methods disagree on it if two put it in opposite orders, each by more than any stated margin, and it's otherwise too close to tell if one is within that margin. Signs are counted likewise. A percentage is null where the mean size is within the margin. Agreement between methods doesn't show that they're right.", "quantities": [{"quantity": "the relaxation volume with the Fermi level tied to the conduction band's edge, in Å³", "methods_and_checks": ["Plane-wave PAW DFT, from supercells' stresses, with each method on its own lattice. Against measurements, and as a share of their mean size, HSE06 missed the volumes of 12 dopants in Si, Ge, GaAs and diamond by 20% on average, the pressure shifts of 16 levels in Si, Ge, GaAs and InP by 19%, and the traceless dipoles of 6 defects in Si and diamond by 26%, with every clear sign right. Most of those levels' shifts are largely the band's own. No other host was checked, and so no oxide or nitride."], "members": [{"member": "C on a site of O", "note": "In the search this pair lay above its separated parts at every Fermi level, so it isn't bound, and would last only while they can't move.", "HSE06": 17.0, "DD-r²SCAN": 15.9, "r²SCAN": 16.2}, {"member": "N on a site of O", "note": "In the search this pair lay above its separated parts at every Fermi level, so it isn't bound, and would last only while they can't move.", "HSE06": 13.4, "DD-r²SCAN": 12.7, "r²SCAN": 12.8}], "agreement": {"margin": 0.7, "all methods": {"on_each_member's_sign": {"agree": 2, "disagree": 0}, "on_each_pair's_order": {"agree": 1, "disagree": 0}}, "DD-r²SCAN against HSE06": {"on_each_member's_sign": {"agree": 2, "disagree": 0}, "on_each_pair's_order": {"agree": 1, "disagree": 0}, "mean_difference": -0.9, "mean_absolute_difference_as_percent_of_the_mean_size": 5.9, "mean_absolute_difference_in_changes_between_members_as_percent_of_their_mean_size": 11.1}, "r²SCAN against HSE06": {"on_each_member's_sign": {"agree": 2, "disagree": 0}, "on_each_pair's_order": {"agree": 1, "disagree": 0}, "mean_difference": -0.7, "mean_absolute_difference_as_percent_of_the_mean_size": 4.6, "mean_absolute_difference_in_changes_between_members_as_percent_of_their_mean_size": 5.6}}}]}